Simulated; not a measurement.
{"film": "amorphous In–Ga–Zn oxide (In:Ga:Zn = 1:2:1)", "defect": "an oxygen vacancy", "series": "Oxygen vacancies in amorphous In–Ga–Zn oxide (In:Ga:Zn = 1:2:1), from site to site", "method": "Plane-wave PAW DFT in our DFT code, at the one k-point (¼, ¼, ¼) and at the film's own fixed lattice. r²SCAN found the structures, with the middle of a smooth cutoff at 330 eV in the searches and then at 540 eV. HSE06, DD-PBE0 and HISS are single points at those structures, at 510 eV. DD-PBE0 has 1/ε∞ = 0.287 of exact exchange, by the film's calculated ε∞, and HISS is a double range-separated hybrid. An even number of electrons was relaxed without spin, and then tested for a lower magnetic state in r²SCAN, but in the hybrids only at saddles with a narrow gap. \"HSE06, relaxed\" is no single point, but has each structure converged again in HSE06. At each charge DFT relaxed starting structures about the site, and for a full shell that stayed there a learned potential proposed more. The lowest form at the site was taken, which needn't be the lowest in the cell. Where hops were searched, it then settled, step by step, into any lower minimum that it reaches with its electrons kept, either over less than 0.2 eV or, if that minimum is no hop away, by a way no higher than its lowest hop. Values are for the settled form unless they say otherwise. A vacancy lies at that O site of the perfect film which is left over when all O are matched to those by the least movement, so it can move while trapped electrons stay on some of the same metals. An ionised one often settles at another site, and its main level then includes that move. Annealing, which wasn't done, would let an ionised one find lower sites and the glass close up further about it, and so raise its levels. A hop moves an O or H by over 1.5 Å to another site, or changes what an H is bonded to. It keeps any trapped electrons at every minimum and saddle on its way, and in r²SCAN has a barrier back of at least 0.15 eV. Its barrier is r²SCAN's highest saddle over the start, with no zero-point energy or correction for images. Where it has several, those within 0.1 eV of that one were tested too, and some lower ones, as where its prefactor is large. Its rate adds the waiting time over any of them that lengthens the wait by a quarter or more in some method. An untested one may still be the slowest. A rate is along that one way, and counts no time in any minimum but the start. A hop's end may fall further. A single hop may be undone, so these aren't the activation energies of diffusion. Climbing-image nudged elastic bands (NEBs) ran towards the likeliest neighbouring minima. A saddle was sought at each hump, and any that converged was relaxed down both sides, until saddles, or NEBs with no hump, joined the two ends, or a few rounds had run. The lowest hops found are given, with each sort of end in turn. Rates are from harmonic transition-state theory with quantum modes and no thermal expansion, times Skodje and Truhlar's tunnelling factor for a parabolic barrier. A prefactor is one saddle's rate divided by exp(−barrier/kT), so it includes the zero-point energy, which the barrier leaves out. Every method's rate has r²SCAN's prefactor, in which any other mode within 15 cm⁻¹ of zero counts as 15. The modes are the whole cell's, at the lower cutoff. Structures and charges are r²SCAN's. In, Ga and Zn count as bonded to O within 2.65, 2.35 and 2.5 Å, and to H within 2.45, 2.2 and 2.25. A bond to O is broken or made if it passes that by 0.15 Å on both sides. Coordinates are in Å from the O, the vacant site, the H or the middle of two H.", "film's_making": "The film is modelled by 8 cubic, periodic and stoichiometric cells of 171 atoms, with no surface and no hydrogen of their own. A learned potential cooled each from a melt, at 10 K/ps from 1,900 to 700 K, at no pressure. r²SCAN relaxed the cells to zero pressure, though a cube keeps a shear stress of about 1 GPa, and aged them: it put a vacancy (neutral, and +2) or a proton at each O, or a hydride beside each metal atom, relaxed, undid that and relaxed again, and kept any form that was over 0.04 eV lower with no O–O or metal–metal bond. A wider search can still find lower ones. A sputtered or ALD film isn't made so, and its structure may differ.", "known_errors": "At 34 sites r²SCAN's search was repeated with twice the effort and another seed. Of their 50 lowest barriers, 37 stayed within 0.05 eV. The rest moved by a median of 24%, and three several-fold, mostly as the defect began in another form. At the full cutoff and with opposite finite differences, 12 hops' r²SCAN prefactors moved by 0.08 of a decade (root mean square; 20%), but the harmonic approximation itself wasn't tested. Converged again in cells eight times as large, in r²SCAN at the lower cutoff, 61 barriers moved by 0.10 eV (root mean square; 12% of their mean), and most where the defect rearranges the film widely. Nine more had saddles whose filled level lay over r²SCAN's conduction edge or within 0.3 eV of it, and at least four of those ionised. Even with their electrons kept at the defect, the nine fell by 25% on average (17% in HSE06 at those structures), and two by over 75%. At the same structures, 31 r²SCAN barriers differed in VASP by 0.05 eV (root mean square; 6%). Against the RPA at the same structures, 36 barriers of defects with H were on average 12% lower in r²SCAN, and 7 to 8% in HSE06 and DD-PBE0, while HISS's scattered by 12%. For 24 of bare vacancies, the root mean square difference was 5% in HSE06 and DD-PBE0, 10% in r²SCAN and 14% in HISS. ", "lab_check": "We found no measured barrier or rate that is known to be this defect's, so these values are unchecked. Models of films' anneals and transistors' drift that were built on like calculations have missed their tests against measurements.", "cell": {"atoms": "In18 Ga36 Zn18 O99", "side_Å": 12.81, "film's_density_g/cm³": 5.66}, "site": "cell 7, site 159 (Ga2Zn), an O that was chosen at random, apart from its cell's others", "charges": [{"charge": "+2", "start": {"vacant_O_site_in_the_perfect_film": {"its_metals_(and_how_many_O_each_has)": "Ga at 1.84 Å (5 O), Ga at 1.87 Å (4 O), Zn at 2.33 Å (6 O)", "Bader_charge_e": -1.3, "electron's_potential_energy_over_the_mean_at_O_eV": 0.44}}, "search": "12 relaxations at neighbouring places, 19 NEBs and 17 saddles, after pooling with another search in this cell", "hops": [{"hop": "the vacancy moves", "saddles_on_the_way": 3, "at_the_highest": "a rearrangement on the way", "film's_change": {"furthest_move": "O by 2.76 Å", "move_over_0.5_Å": "6 O, 2 Ga and 1 Zn", "bonds_broken": "4 In–O, 6 Ga–O and 2 Zn–O", "bonds_made": "2 In–O, 3 Ga–O and 4 Zn–O"}, "saddle": {"its_unstable_mode_moves_most": "Ga", "moving_O's_metals": "Ga at 1.80 Å (4 O), Ga at 1.85 Å (4 O)", "atoms_within_3.5_Å_of_the_moving_O_xyz": "O 0.00 0.00 0.00; Ga 1.26 0.13 -1.29; Ga 0.37 0.93 1.56; Ga -1.41 -2.20 -0.42; O -1.21 0.69 2.53; O -1.88 -1.15 -1.88; O 2.91 0.17 -0.58; O -2.47 -1.48 0.92; O 2.13 0.69 2.13; O 1.29 1.74 -2.30; O 1.17 -0.67 -2.99; Ga -1.78 -1.08 2.57; O 0.39 2.83 1.70", "imaginary_wavenumber_cm⁻¹": 94}, "end": {"metals_about_the_emptied_site": "InGa2Zn"}, "end_over_the_start_eV": {"r²SCAN": -1.1, "HSE06": -1.24, "DD-PBE0": -1.3, "HISS": -1.56, "HSE06, relaxed": -1.23}, "barrier_eV": {"r²SCAN": 0.54, "HSE06": 0.53, "DD-PBE0": 0.54, "HISS": 0.54, "HSE06, relaxed": 0.52}, "barrier's_range_across_methods": {"eV": 0.02, "percent_of_their_mean": 4}, "zero-point_change_eV": 0.0, "rates": {"100 °C": {"prefactor_THz": 3.5, "log10_of_the_rate_per_second": {"r²SCAN": 5.2, "HSE06": 5.4, "DD-PBE0": 5.3, "HISS": 5.2, "HSE06, relaxed": 5.5}, "range_in_decades": 0.3}, "250 °C": {"prefactor_THz": 3.7, "log10_of_the_rate_per_second": {"r²SCAN": 7.3, "HSE06": 7.5, "DD-PBE0": 7.4, "HISS": 7.3, "HSE06, relaxed": 7.5}, "range_in_decades": 0.2}, "400 °C": {"prefactor_THz": 3.8, "log10_of_the_rate_per_second": {"r²SCAN": 8.5, "HSE06": 8.6, "DD-PBE0": 8.6, "HISS": 8.5, "HSE06, relaxed": 8.7}, "range_in_decades": 0.2}}}, {"hop": "the vacancy moves", "saddles_on_the_way": 1, "film's_change": {"furthest_move": "O by 2.92 Å", "move_over_0.5_Å": "4 O, 2 Ga and 1 Zn", "bonds_broken": "1 In–O, 3 Ga–O and 2 Zn–O", "bonds_made": "2 Ga–O and 2 Zn–O"}, "saddle": {"its_unstable_mode_moves_most": "O", "moving_O's_metals": "Ga at 1.83 Å (4 O), Ga at 1.94 Å (5 O)", "atoms_within_3.5_Å_of_the_moving_O_xyz": "O 0.00 0.00 0.00; Ga -1.17 1.32 0.50; Ga 0.07 0.65 -1.82; O -1.48 1.61 -1.33; O 1.94 0.70 -1.58; Ga 2.42 1.65 0.00; In 2.54 -1.21 -1.17; O -1.50 -1.63 2.27; O -2.54 0.99 1.66; O -0.45 2.96 1.14; O 1.15 -2.61 -1.67; Zn -0.52 -3.04 1.34", "imaginary_wavenumber_cm⁻¹": 100}, "end": {"metals_about_the_emptied_site": "Ga2Zn"}, "end_over_the_start_eV": {"r²SCAN": -0.23, "HSE06": -0.23, "DD-PBE0": -0.22, "HISS": -0.26, "HSE06, relaxed": -0.23}, "barrier_eV": {"r²SCAN": 1.08, "HSE06": 1.14, "DD-PBE0": 1.18, "HISS": 1.3, "HSE06, relaxed": 1.14}, "barrier's_range_across_methods": {"eV": 0.22, "percent_of_their_mean": 19}, "zero-point_change_eV": -0.04, "rates": {"100 °C": {"prefactor_THz": 38.0, "log10_of_the_rate_per_second": {"r²SCAN": -1.0, "HSE06": -1.8, "DD-PBE0": -2.3, "HISS": -4.0, "HSE06, relaxed": -1.8}, "range_in_decades": 3.0}, "250 °C": {"prefactor_THz": 34.0, "log10_of_the_rate_per_second": {"r²SCAN": 3.1, "HSE06": 2.6, "DD-PBE0": 2.2, "HISS": 1.0, "HSE06, relaxed": 2.6}, "range_in_decades": 2.1}, "400 °C": {"prefactor_THz": 33.0, "log10_of_the_rate_per_second": {"r²SCAN": 5.4, "HSE06": 5.0, "DD-PBE0": 4.7, "HISS": 3.8, "HSE06, relaxed": 5.0}, "range_in_decades": 1.7}}}, {"hop": "the vacancy moves", "saddles_on_the_way": 2, "film's_change": {"furthest_move": "O by 2.41 Å", "move_over_0.5_Å": "3 O, 3 Ga and 1 Zn", "bonds_broken": "1 In–O, 4 Ga–O and 2 Zn–O", "bonds_made": "3 Ga–O and 1 Zn–O"}, "saddle": {"its_unstable_mode_moves_most": "O", "moving_O's_metals": "Ga at 1.97 Å (5 O), Zn at 2.08 Å (4 O), In at 2.37 Å (5 O)", "atoms_within_3.5_Å_of_the_moving_O_xyz": "O 0.00 0.00 0.00; Ga -0.05 1.88 -0.59; Zn -0.01 -0.84 -1.90; In 2.31 0.28 0.46; Ga -2.33 -0.46 0.33; O -1.78 -1.71 -0.94; O -0.30 1.16 -2.39; O 1.62 2.18 0.15; O -1.41 2.72 0.36; O -3.06 0.56 -1.07; Zn -0.67 -1.72 2.89", "imaginary_wavenumber_cm⁻¹": 145}, "end": {"metals_about_the_emptied_site": "InGaZn"}, "end_over_the_start_eV": {"r²SCAN": 0.79, "HSE06": 0.77, "DD-PBE0": 0.77, "HISS": 0.81, "HSE06, relaxed": 0.77}, "barrier_eV": {"r²SCAN": 1.19, "HSE06": 1.25, "DD-PBE0": 1.29, "HISS": 1.49, "HSE06, relaxed": 1.25}, "barrier's_range_across_methods": {"eV": 0.3, "percent_of_their_mean": 23}, "zero-point_change_eV": -0.06, "rates": {"100 °C": {"prefactor_THz": 39.0, "log10_of_the_rate_per_second": {"r²SCAN": -2.5, "HSE06": -3.3, "DD-PBE0": -3.9, "HISS": -6.5, "HSE06, relaxed": -3.3}, "range_in_decades": 4.0}, "250 °C": {"prefactor_THz": 30.0, "log10_of_the_rate_per_second": {"r²SCAN": 2.0, "HSE06": 1.5, "DD-PBE0": 1.0, "HISS": -0.8, "HSE06, relaxed": 1.4}, "range_in_decades": 2.9}, "400 °C": {"prefactor_THz": 27.0, "log10_of_the_rate_per_second": {"r²SCAN": 4.5, "HSE06": 4.1, "DD-PBE0": 3.8, "HISS": 2.3, "HSE06, relaxed": 4.1}, "range_in_decades": 2.2}}}]}, {"charge": "0", "start": {"vacant_O_site_in_the_perfect_film": {"its_metals_(and_how_many_O_each_has)": "Ga at 1.84 Å (5 O), Ga at 1.87 Å (4 O), Zn at 2.33 Å (6 O)", "Bader_charge_e": -1.3, "electron's_potential_energy_over_the_mean_at_O_eV": 0.44}, "trapped_electrons": {"of_the_highest_filled_level": "Ga with 3 O has 23% (and gains 0.71 e), Ga with 3 O has 17% (and gains 0.50 e)", "closest_of_those_metals": "Ga–Ga at 2.44 Å, against 3.01 in the perfect film"}}, "search": "13 relaxations at neighbouring places, 15 NEBs and 20 saddles", "ionising": "It can give electrons to the conduction band. In r²SCAN the lowest such way found has its top 0.69 eV over the start. That is only an upper bound, and has no rate, since the band lies well over its true edge at this k-point.", "hops": "None with a converged saddle and its electrons trapped all the way was found within about 3.5 eV, which doesn't show that there is none."}], "note_on_the_runs": "A run of rough relaxations has up to four, with the time of all and the steps of the longest.", "run_times": ["rough r²SCAN relaxations of a search, in our DFT code, 7 runs (170 atoms): 62 to 579 s each on 8 vCPUs (AMD EPYC, Intel Xeon).", "rough r²SCAN bands, with their saddles and descents, in our DFT code, 34 runs (170 atoms): 141 to 1,576 s each on 8 vCPUs (AMD EPYC).", "a rough r²SCAN saddle and its descents, in our DFT code, 2 runs (170 atoms): 193 to 256 s each on 4 vCPUs (AMD EPYC).", "r²SCAN saddle search and single point, in our DFT code, 4 runs (170 atoms): 273 to 553 s each on 8 vCPUs (AMD EPYC, AMD EPYC 9755).", "single points in HSE06, DD-PBE0, HISS, with the search for lower states, in our DFT code (170 atoms): 60 s on one H100.", "HSE06 saddle search and single point, in our DFT code (170 atoms): 30 s on one H100.", "r²SCAN relaxation and single point, in our DFT code, 3 runs (170 atoms): 206 to 226 s each on 8 vCPUs (AMD EPYC).", "single points in HSE06, DD-PBE0, HISS, with the search for lower states, in our DFT code, 5 runs (170 atoms): 38 to 51 s each on one H200.", "HSE06 relaxation and single point, in our DFT code, 3 runs (170 atoms): 19 to 28 s each on one H200.", "the whole cell's rough r²SCAN force constants, by finite differences, in our DFT code, 3 runs (170 atoms): 183 to 235 s each on one H200.", "the whole cell's rough r²SCAN force constants, by finite differences, in our DFT code, 2 runs (170 atoms): 172 to 173 s each on one H100.", "HSE06 saddle search and single point, in our DFT code, 2 runs (170 atoms): 33 to 38 s each on one H200.", "single points in r²SCAN, HSE06, DD-PBE0, HISS, with the search for lower states, in our DFT code, 2 runs (170 atoms): 39 to 40 s each on one H100."]}